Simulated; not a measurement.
{"series": "Diffusion of Mg along the Σ3 (112)[1-10] symmetric tilt boundary of metals", "what_changes": "the host", "about": "These values are gathered from the members' own records, and the series may have further members that aren't given here. A pair of members is compared in the methods that have both. The methods disagree on it if two put it in opposite orders, each by more than any stated margin, and it's otherwise too close to tell if one is within that margin. Signs are counted likewise. A percentage is null where the mean size is within the margin. Agreement between methods doesn't show that they're right.", "quantities": [{"quantity": "activation energy in the easiest direction, in eV", "methods_and_checks": ["r²SCAN forms and saddles in the DFT code, from a learned potential's search, with the other methods as single points on those structures, scaled to their own lattices. They're at 0 K, with one defect in a small periodic cell. Each activation energy counts from the lowest state in its own cell, so a boundary that binds the mover can have a higher one than the crystal and still carry more. H, B, C, N and O were made to travel only as interstitials. This sort missed its lab check, of activation energies in metals. Differences between guests in one metal were off by 0.41 eV, or 148% of their measured size. Differences between metals' self-diffusion were off by 0.50 eV, or 54% of their measured size. Most guests' measurements are of the triple product, which includes segregation, and were compared with the route's top over the guest in the perfect crystal. The median of three of our higher-energy boundaries stood for a polycrystal. Each was taken in its easiest direction, though a real polycrystal needs the harder ones too."], "members": [{"member": "Al (fcc)", "r²SCAN": 0.94, "PBEsol": 0.97, "RPBE": 0.84}, {"member": "Cu (fcc)", "r²SCAN": 1.14, "PBEsol": 1.22, "RPBE": 0.97}, {"member": "Mo (bcc)", "r²SCAN": 3.8, "PBEsol": 3.66, "RPBE": 3.4}, {"member": "Rh (fcc)", "r²SCAN": 2.49, "PBEsol": 2.74, "RPBE": 2.32}, {"member": "W (bcc)", "r²SCAN": 4.66, "PBEsol": 4.45, "RPBE": 4.18}, {"member": "Ir (fcc)", "r²SCAN": 3.09, "PBEsol": 3.28, "RPBE": 2.8}], "agreement": {"margin": 0.05, "all methods": {"on_each_member's_sign": {"agree": 6, "disagree": 0}, "on_each_pair's_order": {"agree": 15, "disagree": 0}}, "PBEsol against r²SCAN": {"on_each_member's_sign": {"agree": 6, "disagree": 0}, "on_each_pair's_order": {"agree": 15, "disagree": 0}, "mean_difference": 0.0333, "mean_absolute_difference_as_percent_of_the_mean_size": 5.6, "mean_absolute_difference_in_changes_between_members_as_percent_of_their_mean_size": 12.3}, "RPBE against r²SCAN": {"on_each_member's_sign": {"agree": 6, "disagree": 0}, "on_each_pair's_order": {"agree": 15, "disagree": 0}, "mean_difference": -0.268, "mean_absolute_difference_as_percent_of_the_mean_size": 10.0, "mean_absolute_difference_in_changes_between_members_as_percent_of_their_mean_size": 10.0}}}, {"quantity": "segregation energy of the lowest state, in eV (negative where it's bound)", "methods_and_checks": ["r²SCAN forms and saddles in the DFT code, from a learned potential's search, with the other methods as single points on those structures, scaled to their own lattices. They're at 0 K, with one defect in a small periodic cell. Each activation energy counts from the lowest state in its own cell, so a boundary that binds the mover can have a higher one than the crystal and still carry more. H, B, C, N and O were made to travel only as interstitials. This sort missed its lab check, of activation energies in metals. Differences between guests in one metal were off by 0.41 eV, or 148% of their measured size. Differences between metals' self-diffusion were off by 0.50 eV, or 54% of their measured size. Most guests' measurements are of the triple product, which includes segregation, and were compared with the route's top over the guest in the perfect crystal. The median of three of our higher-energy boundaries stood for a polycrystal. Each was taken in its easiest direction, though a real polycrystal needs the harder ones too."], "members": [{"member": "Al (fcc)", "r²SCAN": -0.23, "PBEsol": -0.2, "RPBE": -0.2}, {"member": "Cu (fcc)", "r²SCAN": -0.33, "PBEsol": -0.32, "RPBE": -0.28}, {"member": "Mo (bcc)", "r²SCAN": -0.02, "PBEsol": 0.02, "RPBE": 0.0}, {"member": "Rh (fcc)", "r²SCAN": -0.16, "PBEsol": -0.23, "RPBE": -0.2}, {"member": "W (bcc)", "r²SCAN": -0.12, "PBEsol": -0.04, "RPBE": -0.06}, {"member": "Ir (fcc)", "r²SCAN": -0.15, "PBEsol": -0.12, "RPBE": -0.12}], "agreement": {"margin": 0.05, "all methods": {"on_each_member's_sign": {"agree": 4, "disagree": 0, "too_close_to_tell": 2}, "on_each_pair's_order": {"agree": 11, "disagree": 0, "too_close_to_tell": 4}}, "PBEsol against r²SCAN": {"on_each_member's_sign": {"agree": 4, "disagree": 0, "too_close_to_tell": 2}, "on_each_pair's_order": {"agree": 11, "disagree": 0, "too_close_to_tell": 4}, "mean_difference": 0.02, "mean_absolute_difference_as_percent_of_the_mean_size": 25.7, "mean_absolute_difference_in_changes_between_members_as_percent_of_their_mean_size": 44.4}, "RPBE against r²SCAN": {"on_each_member's_sign": {"agree": 5, "disagree": 0, "too_close_to_tell": 1}, "on_each_pair's_order": {"agree": 11, "disagree": 0, "too_close_to_tell": 4}, "mean_difference": 0.025, "mean_absolute_difference_as_percent_of_the_mean_size": 22.8, "mean_absolute_difference_in_changes_between_members_as_percent_of_their_mean_size": 31.2}}}, {"quantity": "activation energy in the easiest direction less the perfect crystal's, in eV", "methods_and_checks": ["r²SCAN forms and saddles in the DFT code, from a learned potential's search, with the other methods as single points on those structures, scaled to their own lattices. They're at 0 K, with one defect in a small periodic cell. Each activation energy counts from the lowest state in its own cell, so a boundary that binds the mover can have a higher one than the crystal and still carry more. H, B, C, N and O were made to travel only as interstitials. This sort missed its lab check, of activation energies in metals. Differences between guests in one metal were off by 0.41 eV, or 148% of their measured size. Differences between metals' self-diffusion were off by 0.50 eV, or 54% of their measured size. Most guests' measurements are of the triple product, which includes segregation, and were compared with the route's top over the guest in the perfect crystal. The median of three of our higher-energy boundaries stood for a polycrystal. Each was taken in its easiest direction, though a real polycrystal needs the harder ones too."], "members": [{"member": "Al (fcc)", "r²SCAN": -0.5, "PBEsol": -0.36, "RPBE": -0.34}, {"member": "Cu (fcc)", "r²SCAN": -0.65, "PBEsol": -0.66, "RPBE": -0.57}, {"member": "Mo (bcc)", "r²SCAN": -0.52, "PBEsol": -0.49, "RPBE": -0.46}, {"member": "Rh (fcc)", "r²SCAN": -1.1, "PBEsol": -1.19, "RPBE": -0.99}, {"member": "W (bcc)", "r²SCAN": -0.66, "PBEsol": -0.59, "RPBE": -0.56}, {"member": "Ir (fcc)", "r²SCAN": -1.17, "PBEsol": -1.32, "RPBE": -1.17}], "agreement": {"margin": 0.05, "all methods": {"on_each_member's_sign": {"agree": 6, "disagree": 0}, "on_each_pair's_order": {"agree": 13, "disagree": 0, "too_close_to_tell": 2}}, "PBEsol against r²SCAN": {"on_each_member's_sign": {"agree": 6, "disagree": 0}, "on_each_pair's_order": {"agree": 13, "disagree": 0, "too_close_to_tell": 2}, "mean_difference": -0.00167, "mean_absolute_difference_as_percent_of_the_mean_size": 10.7, "mean_absolute_difference_in_changes_between_members_as_percent_of_their_mean_size": 38.6}, "RPBE against r²SCAN": {"on_each_member's_sign": {"agree": 6, "disagree": 0}, "on_each_pair's_order": {"agree": 13, "disagree": 0, "too_close_to_tell": 2}, "mean_difference": 0.085, "mean_absolute_difference_as_percent_of_the_mean_size": 11.1, "mean_absolute_difference_in_changes_between_members_as_percent_of_their_mean_size": 19.0}}}, {"quantity": "activation energy of that mover's dilute flux in the easiest direction less the perfect crystal's, in eV (with the segregation energy counted)", "methods_and_checks": ["r²SCAN forms and saddles in the DFT code, from a learned potential's search, with the other methods as single points on those structures, scaled to their own lattices. They're at 0 K, with one defect in a small periodic cell. Each activation energy counts from the lowest state in its own cell, so a boundary that binds the mover can have a higher one than the crystal and still carry more. H, B, C, N and O were made to travel only as interstitials. This sort missed its lab check, of activation energies in metals. Differences between guests in one metal were off by 0.41 eV, or 148% of their measured size. Differences between metals' self-diffusion were off by 0.50 eV, or 54% of their measured size. Most guests' measurements are of the triple product, which includes segregation, and were compared with the route's top over the guest in the perfect crystal. The median of three of our higher-energy boundaries stood for a polycrystal. Each was taken in its easiest direction, though a real polycrystal needs the harder ones too."], "members": [{"member": "Al (fcc)", "r²SCAN": -0.74, "PBEsol": -0.56, "RPBE": -0.55}, {"member": "Cu (fcc)", "r²SCAN": -0.98, "PBEsol": -0.98, "RPBE": -0.85}, {"member": "Mo (bcc)", "r²SCAN": -0.54, "PBEsol": -0.47, "RPBE": -0.47}, {"member": "Rh (fcc)", "r²SCAN": -1.27, "PBEsol": -1.42, "RPBE": -1.19}, {"member": "W (bcc)", "r²SCAN": -0.79, "PBEsol": -0.63, "RPBE": -0.62}, {"member": "Ir (fcc)", "r²SCAN": -1.32, "PBEsol": -1.43, "RPBE": -1.29}], "agreement": {"margin": 0.05, "all methods": {"on_each_member's_sign": {"agree": 6, "disagree": 0}, "on_each_pair's_order": {"agree": 13, "disagree": 0, "too_close_to_tell": 2}}, "PBEsol against r²SCAN": {"on_each_member's_sign": {"agree": 6, "disagree": 0}, "on_each_pair's_order": {"agree": 13, "disagree": 0, "too_close_to_tell": 2}, "mean_difference": 0.025, "mean_absolute_difference_as_percent_of_the_mean_size": 11.9, "mean_absolute_difference_in_changes_between_members_as_percent_of_their_mean_size": 44.5}, "RPBE against r²SCAN": {"on_each_member's_sign": {"agree": 6, "disagree": 0}, "on_each_pair's_order": {"agree": 13, "disagree": 0, "too_close_to_tell": 2}, "mean_difference": 0.112, "mean_absolute_difference_as_percent_of_the_mean_size": 11.9, "mean_absolute_difference_in_changes_between_members_as_percent_of_their_mean_size": 20.2}}}]}